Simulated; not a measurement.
{"formula": "BaAl2GeS6", "space_group": "P1", "property": "dielectric response", "method": {"name": "r²SCAN perturbation theory, at 0 K", "program": "dft", "known_error": "In our tests against measurements, in r²SCAN, electronic permittivities of main-group and closed-shell compounds were typically 4% too high (65 crystals), and static ones under 20 were 4% off (85, mostly measured at room temperature)."}, "notes": ["The indices and the reflectance, at normal incidence, hold well below the gap and above the vibrations, and the polarisability is by Clausius and Mossotti's relation. A single permittivity is a mean over directions, and the single index and the reflectance follow from the mean electronic permittivity. The principal indices are listed lowest first, and the birefringence is their spread.", "Tensors have x along a and y in the plane of a and b, and a Born tensor is that of the atom at its site's listed position, with a row for each direction of the field. An element's sites are numbered in the structure's order.", "The listed frequencies are harmonic, at Γ and transverse, with each degenerate set given once. Stability away from Γ wasn't calculated.", "The static permittivity is for a cell that keeps its shape, so it leaves out any part from a piezoelectric strain.", "The remaining notes are on the crystal's structure and ground state.", "The gap in r²SCAN is typically 20 to 30% too narrow, by our tests."], "caution": "Some of these results are doubtful; see the notes after them.", "values": {"static_permittivity": 12.6, "electronic_permittivity": 4.86, "ionic_permittivity": 7.74, "refractive_index": 2.2, "principal_refractive_indices": [2.169, 2.202, 2.242], "birefringence": 0.072, "reflectance_below_the_gap": 0.141, "electronic_polarisability_Å3_per_formula_unit": 31.6, "static_permittivity_tensor": [[13.0, 0.2, 0.3], [0.2, 13.3, 1.1], [0.3, 1.1, 11.5]], "electronic_permittivity_tensor": [[4.93, 0.01, 0.12], [0.01, 4.82, 0.09], [0.12, 0.09, 4.83]], "born_charges_e": [{"site": "Ba", "mean": 2.97, "tensor": [[2.99, 0.07, 0.13], [-0.03, 2.94, 0.1], [0.08, 0.06, 2.98]]}, {"site": "Al1", "mean": 2.52, "tensor": [[2.52, -0.34, -0.48], [0.22, 2.26, -0.22], [0.3, 0.38, 2.79]]}, {"site": "Al2", "mean": 2.49, "tensor": [[2.27, -0.08, 0], [0.33, 2.84, 0.51], [0.07, -0.52, 2.35]]}, {"site": "Ge", "mean": 2.72, "tensor": [[3.0, 0.21, 0.49], [-0.34, 2.61, -0.18], [-0.06, 0.15, 2.55]]}, {"site": "S1", "mean": -1.87, "tensor": [[-1.79, -0.05, 0.23], [-0.14, -1.8, 0.4], [0.24, 0.48, -2.03]]}, {"site": "S2", "mean": -1.68, "tensor": [[-2.18, 0.4, 0.33], [0.24, -1.4, 0.01], [0.3, -0.09, -1.46]]}, {"site": "S3", "mean": -1.95, "tensor": [[-1.67, -0.13, -0.17], [-0.27, -1.61, -0.22], [-0.37, -0.13, -2.57]]}, {"site": "S4", "mean": -1.7, "tensor": [[-1.56, 0.39, -0.09], [0.4, -2.05, 0.29], [-0.08, 0.38, -1.49]]}, {"site": "S5", "mean": -1.74, "tensor": [[-1.36, -0.08, -0.23], [-0.04, -2.2, -0.54], [-0.14, -0.4, -1.66]]}, {"site": "S6", "mean": -1.76, "tensor": [[-2.21, -0.39, -0.2], [-0.35, -1.6, -0.16], [-0.34, -0.32, -1.46]]}], "infrared_active_frequencies_cm-1": [54, 56, 65, 114, 127, 131, 135, 138, 147, 174, 192, 197, 204, 215, 223, 317, 345, 366, 379, 395, 400, 407, 422, 451, 454, 464, 479], "permittivity_that_each_adds": [2.12, 1.76, 1.62, 0.05, 0.11, 0.06, 0.04, 0.07, 0.07, 0.24, 0.13, 0.08, 0.07, 0.05, 0.02, 0.0, 0.06, 0.01, 0.18, 0.19, 0.13, 0.04, 0.17, 0.05, 0.23, 0.13, 0.08], "other_optical_frequencies_cm-1": [], "highest_polar_longitudinal_frequency_cm-1": 505}, "structure": {"cell": {"a": 6.237, "b": 6.273, "c": 6.379, "alpha": 99.54, "beta": 102.23, "gamma": 99.3}, "sites": [["Ba", "1a", 0, 0, 0], ["Al", "1a", 0.2039, 0.4771, 0.5888], ["Al", "1a", 0.4669, 0.6142, 0.1742], ["Ge", "1a", 0.6193, 0.1909, 0.4481], ["S", "1a", 0.1377, 0.5661, 0.2599], ["S", "1a", 0.2957, 0.1409, 0.5404], ["S", "1a", 0.4289, 0.7396, 0.8628], ["S", "1a", 0.5686, 0.2819, 0.1229], ["S", "1a", 0.7464, 0.8777, 0.4145], ["S", "1a", 0.8879, 0.4154, 0.7156]], "relaxed_in": "r²SCAN", "starting_structure": "a guess, made by putting other elements into another crystal's structure, and relaxing or resizing it with learned potentials"}, "ground_state": {"method": "r²SCAN", "program": "dft", "energy_above_hull_meV_per_atom": 6, "magnetic_order": "none"}, "notes_on_the_results": {"notes": ["The k-mesh may be coarse for the vibrations. It wasn't refined further, since a small error in their forces would change the static permittivity by under 4%.", "Of the 7.74 that the ions add to the mean permittivity, 2.12 comes from the vibration at 54 cm⁻¹ (kinetic energy 69% Ba, 17% S and 10% Ge), 1.76 from that at 56 cm⁻¹ (69% Ba and 17% S) and 1.62 from that at 65 cm⁻¹ (69% Ba and 19% S). The polar vibrations' mean frequency, weighted by what each adds and taken over inverse squares, is 67 cm⁻¹.", "The lowest optical vibration's kinetic energy is 69% Ba, 17% S and 10% Ge, and the highest one's 69% Al and 31% S."]}, "run_times": {"this_property": ["r²SCAN DFPT Γ-point phonons, permittivity and Born charges with their ground state (10 atoms, 48 k-points, further k-points of its own for the field's response): 33 s on 16 vCPUs (AMD EPYC)."]}}